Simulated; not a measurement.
{"material": "P-3m1 SbTe(0001) on I4₁/amd CaCrO₄(100)", "family": "junctions of semiconductors and insulators", "design": {"substrate": "CaCrO4", "film": "SbTe", "fit": 1}, "method": "Our DFT code. r²SCAN+rVV10 with PAW at 480 eV and a dipole correction, on two stoichiometric slabs that meet at one interface, in vacuum. A metal's slab is about 12 Å thick, and another's about 18 to 22 Å, or less in the densest crystals. The learned potential PET-MAD, with D3, thins the strained film, relaxes each slab's far face, and searches the placings of a few stored endings. It moves a magnetic metal, and some other magnets, only as a whole, and those thin as a usual metal does. For up to three pairs of endings, DFT then relaxes up to 6 Å on each side of the interface, with the rest of the film rigid, and the same atoms of each slab alone. The values are those of the pair with the highest work of separation less the cost of its two cuts, which is the potential's less what the bare slabs gain in DFT. Band edges are the unstrained bulk crystals' in HSE06, plus spin–orbit shifts from r²SCAN in VASP where an element is as heavy as Cu (in a magnet, only with Se, Br, Te or I). They are lined up by the atoms' potentials in each slab's middle, and followed to the interface along any field there. Where a metal's carriers enter r²SCAN's own bands, they are read just behind the relaxed atoms. The crystals were relaxed once beforehand in VASP's r²SCAN+rVV10, and PET-MAD ranked their faces.", "check_against_measurements": {"summary": "The valence offsets were compared with published measurements on 103 pairs, whatever face was measured, and the conduction offsets on 40, many of them derived from measured gaps. They were 0.91 and 0.93 eV off (root mean square). Half of the valence offsets were within 0.38 eV, but 19 missed by over 1 eV, and the worst by 3.9 eV. Sorted afterwards, those with a face that is said to be made neutral by a partly filled plane, or with a warning of a field, did no better than predicting no change, and those with a gap of over 6 eV were about 1.2 eV off. The work and the dipole are unchecked. About a fifth of the library was added after this comparison: most of its magnets, ordered alloys and semimetals, every crystal of over 24 atoms, and those with Pr, Nd or a noble gas.", "properties": {"valence offset": {"bar": "missed, with a mean error in a change of 0.92 eV, against a bar of 0.35 and 1.76 for predicting no change", "least_change_taken_as_resolved": "0.95 eV"}, "conduction offset": {"bar": "missed, with a mean error in a change of 0.70 eV, against a bar of 0.35 and 1.42 for predicting no change", "least_change_taken_as_resolved": "0.95 eV"}}}, "known_limit": "Our DFT code often warns that a k-mesh, which is shifted off Γ, lacks the crystal's symmetry. For 107 bulk crystals with that warning, the HSE06 gaps were within 0.1 eV of VASP's. Its effect on the slabs is untested.", "no_result": "The band edges of bulk SbTe couldn't be calculated, so no DFT was run on the interface. The electrons did not reach self-consistency.", "run_times": ["r²SCAN+rVV10 potentials and edges of a bulk crystal in our DFT code, 2 runs (12 atoms): 6 s each on 16 vCPUs (AMD EPYC, Intel Xeon).", "HSE06 band edges of a bulk crystal in our DFT code, 2 runs (12 atoms): 11 to 38 s each on 16 vCPUs (AMD EPYC, Intel Xeon).", "a step, with no result: 763 s on 16 vCPUs (AMD EPYC).", "structure search with the learned potential PET-MAD and D3 (192 atoms): 389 s on 16 vCPUs (AMD EPYC)."]}